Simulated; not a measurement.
{"material": "amorphous Si₉₁Ti₉ oxynitride with 12% N", "family": "silicate, aluminate and oxynitride glasses", "design": {"Al": 0, "Mg": 0, "Sr": 0, "La": 0, "Y": 0, "Sc": 0, "Ta": 0, "Ti": 9, "nitrogen": 12}, "nominal_atomic_percent": {"Si": 31.52, "Ti": 3.12, "O": 57.52, "N": 7.84}, "method": "One small cell of this glass, which a learned potential quenched from the melt. r²SCAN in the DFT code relaxed the atoms without spin, in a cell whose volume the potential had set, and HSE06 was run on the result. A gap lies between a cell's highest filled and lowest empty levels at Γ, so tail and defect states count. The formation energy is from the elements' crystals and O₂ and N₂ molecules, with no correction. The quench is many orders of magnitude faster than any real melt's, and the glass has no hydrogen or pores, so a deposited film may be denser or lighter. This composition may crystallise, unmix or lose nitrogen when it is really melted.", "check_against_measurements": "None of these values has been checked against measurements.", "atoms_in_the_cell": {"N": 6, "O": 45, "Si": 25, "Ti": 2}, "shows_crystalline_order": false, "formation_energy_ev_per_atom": -2.702, "r2scan_gap_ev": 2.969, "hse06_gap_ev": 4.22, "relaxation": {"converged": true, "steps": 6, "energy_change_ev": -0.092, "largest_force_left_ev_per_angstrom": 0.055}, "structure_from_the_learned_potential": {"cubic_cell_side_angstrom": 10.414, "positions_angstrom": {"N": [[7.004, 8.925, 8.473], [4.226, 7.763, 6.918], [0.454, 3.401, 9.232], [3.119, 0.704, 2.858], [7.772, 8.614, 6.144], [5.423, 10.383, 6.498]], "O": [[1.076, 0.84, 5.485], [8.412, 6.496, 4.562], [8.601, 4.082, 3.377], [0.084, 5.217, 7.252], [6.581, 6.34, 7.406], [3.19, 2.992, 2.034], [2.783, 9.767, 6.803], [1.471, 9.008, 3.312], [7.742, 10.276, 0.405], [1.963, 1.461, 0.267], [4.831, 3.161, 4.26], [4.312, 1.757, 8.47], [6.665, 2.237, 9.385], [3.801, 5.227, 3.056], [10.348, 7.584, 5.884], [3.414, 1.736, 6.115], [3.925, 5.789, 8.19], [9.993, 2.061, 3.768], [5.724, 8.665, 0.43], [3.902, 9.094, 4.484], [9.934, 0.965, 9.862], [4.779, 5.373, 5.651], [2.035, 5.024, 0.448], [3.382, 8.084, 9.63], [9.111, 7.149, 8.072], [9.306, 8.902, 3.846], [1.534, 7.262, 7.969], [6.328, 5.286, 3.579], [8.581, 1.995, 1.584], [10.298, 2.865, 6.416], [4.688, 3.746, 10.385], [7.844, 0.895, 7.348], [10.305, 7.647, 1.716], [1.479, 1.194, 8.091], [6.067, 2.64, 6.83], [8.418, 3.518, 7.926], [3.565, 8.638, 1.835], [10.073, 10.249, 1.759], [1.76, 3.196, 4.538], [8.15, 6.143, 1.951], [8.218, 7.761, 0.045], [0.134, 3.655, 1.59], [4.591, 1.231, 0.55], [4.54, 6.376, 0.81], [9.902, 5.687, 0.008]], "Si": [[8.953, 7.948, 5.091], [4.299, 7.941, 0.576], [4.851, 1.554, 6.946], [4.155, 9.221, 6.095], [0.007, 8.971, 2.663], [7.629, 7.597, 7.577], [3.148, 7.275, 8.233], [9.166, 6.816, 0.912], [5.089, 2.292, 9.815], [3.028, 9.43, 3.134], [7.018, 9.919, 7.06], [3.185, 1.496, 1.336], [10.025, 3.768, 7.737], [7.312, 2.354, 7.886], [9.43, 2.977, 2.555], [7.144, 8.934, 10.161], [7.886, 5.518, 3.394], [0.109, 6.82, 7.31], [0.533, 4.451, 0.207], [0.493, 2.305, 5.054], [9.074, 0.657, 0.791], [4.914, 4.806, 4.14], [2.122, 0.79, 6.695], [0.891, 1.748, 9.484], [4.989, 6.235, 6.982]], "Ti": [[3.244, 2.386, 3.874], [3.688, 4.806, 1.179]]}}, "structure_relaxed_by_dft": {"cubic_cell_side_angstrom": 10.414, "positions_angstrom": {"N": [[6.994, 8.906, 8.477], [4.217, 7.77, 6.912], [0.456, 3.4, 9.233], [3.111, 0.718, 2.834], [7.765, 8.593, 6.153], [5.418, 10.382, 6.521]], "O": [[1.116, 0.85, 5.455], [8.439, 6.491, 4.548], [8.582, 4.059, 3.392], [0.085, 5.219, 7.24], [6.564, 6.339, 7.408], [3.185, 2.98, 1.983], [2.771, 9.77, 6.828], [1.47, 9.018, 3.327], [7.726, 10.297, 0.375], [1.971, 1.46, 0.249], [4.861, 3.15, 4.27], [4.305, 1.778, 8.465], [6.657, 2.245, 9.376], [3.792, 5.158, 3.079], [10.339, 7.584, 5.889], [3.426, 1.733, 6.112], [3.926, 5.811, 8.207], [10.012, 2.062, 3.762], [5.721, 8.668, 0.438], [3.884, 9.128, 4.493], [9.93, 0.968, 9.874], [4.763, 5.361, 5.671], [2.034, 5.006, 0.458], [3.389, 8.109, 9.617], [9.101, 7.128, 8.066], [9.304, 8.913, 3.858], [1.534, 7.25, 7.967], [6.325, 5.302, 3.598], [8.587, 1.978, 1.597], [10.346, 2.866, 6.406], [4.666, 3.752, 10.38], [7.846, 0.868, 7.378], [10.301, 7.618, 1.756], [1.453, 1.194, 8.083], [6.079, 2.636, 6.833], [8.444, 3.488, 7.911], [3.55, 8.665, 1.832], [10.064, 10.22, 1.751], [1.786, 3.222, 4.522], [8.14, 6.119, 1.939], [8.234, 7.78, 0.064], [0.115, 3.664, 1.593], [4.606, 1.23, 0.537], [4.49, 6.392, 0.811], [9.919, 5.697, 0.009]], "Si": [[8.948, 7.945, 5.089], [4.281, 7.964, 0.573], [4.854, 1.561, 6.943], [4.138, 9.233, 6.102], [0.002, 8.952, 2.677], [7.62, 7.583, 7.591], [3.149, 7.291, 8.231], [9.169, 6.812, 0.926], [5.083, 2.303, 9.811], [3.022, 9.461, 3.141], [7.016, 9.902, 7.06], [3.198, 1.473, 1.314], [10.047, 3.761, 7.725], [7.32, 2.341, 7.883], [9.421, 2.973, 2.558], [7.143, 8.932, 10.163], [7.886, 5.511, 3.394], [0.106, 6.824, 7.31], [0.532, 4.452, 0.218], [0.538, 2.312, 5.029], [9.067, 0.647, 0.798], [4.922, 4.794, 4.164], [2.134, 0.802, 6.699], [0.888, 1.742, 9.492], [4.976, 6.243, 6.994]], "Ti": [[3.263, 2.455, 3.803], [3.697, 4.811, 1.174]]}}, "run_times": ["a learned potential's quench at 7 K/ps in LAMMPS, 4 melts to a run, 4 runs (396 to 401 atoms): 3,265 to 3,446 s each on 4 vCPUs (AMD EPYC).", "a learned potential's quench of 6 small cells in LAMMPS (78 atoms): 177 s on 4 vCPUs (AMD EPYC).", "r²SCAN relaxation, 6 runs (78 atoms): 19 to 42 s each on 16 vCPUs (AMD EPYC, Intel Xeon).", "r²SCAN single point, 6 runs (78 atoms): 5 to 9 s each on 16 vCPUs (AMD EPYC, Intel Xeon).", "HSE06 single point, 6 runs (78 atoms): 13 to 32 s each on 16 vCPUs (AMD EPYC, Intel Xeon)."]}